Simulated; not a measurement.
{"material": "Amm2 BaTiO₃(100) on I4/mmm Ca₄Sb₂O(001)", "family": "junctions of semiconductors and insulators", "design": {"substrate": "Ca4Sb2O", "film": "BaTiO3 Amm2", "fit": 1}, "method": "One abrupt interface between two stoichiometric slabs in vacuum, at 0 K, with the film strained to the substrate. Indices are on the axes of each space group's standard setting. Each crystal was relaxed beforehand in r²SCAN+rVV10 in VASP. The learned potential PET-MAD ranked its faces and endings, and with D3 chose the arrangement, and but for magnetic metals and some other magnets set the film's thinning and inner displacements and each slab's far face, which DFT holds as they are. r²SCAN+rVV10 in our DFT code (PAW, 480 eV, dipole correction) relaxed up to 6 Å on each side of the interface, and the same atoms of each slab alone, for up to three pairs of endings. The values are those of the pair with the highest work of separation less the cost of its two cuts, which is the potential's less what the bare slabs gain in DFT. Band edges are those of the unstrained bulk crystals in HSE06, plus any spin–orbit shift from r²SCAN in VASP, lined up by the atoms' potentials in each slab's middle, and followed to the interface along any field there.", "check_against_measurements": {"summary": "The valence offsets were compared with published measurements on 103 pairs, whatever face was measured, and the conduction offsets on 40, many of them derived from measured gaps. They were 0.91 and 0.93 eV off (root mean square). Half of the valence offsets were within 0.38 eV, but 19 missed by over 1 eV, and the worst by 3.9 eV. Sorted afterwards, those with a face that is said to be made neutral by a partly filled plane, or with a warning of a field, did no better than predicting no change, and those with a gap of over 6 eV were about 1.2 eV off. The work and the dipole are unchecked. About a fifth of the library was added after this comparison: most of its magnets, ordered alloys and semimetals, every crystal of over 24 atoms, and those with Pr, Nd or a noble gas.", "properties": {"valence offset": {"bar": "missed, with a mean error in a change of 0.92 eV, against a bar of 0.35 and 1.76 for predicting no change", "least_change_taken_as_resolved": "0.95 eV"}, "conduction offset": {"bar": "missed, with a mean error in a change of 0.70 eV, against a bar of 0.35 and 1.42 for predicting no change", "least_change_taken_as_resolved": "0.95 eV"}}}, "known_limit": "Our DFT code often warns that a k-mesh, which is shifted off Γ, lacks the crystal's symmetry. For 107 bulk crystals with that warning, the HSE06 gaps were within 0.1 eV of VASP's. Its effect on the slabs is untested.", "warnings": ["Nothing tests how far the two crystals would react in time, or whether this interface could be grown. Other faces, endings or oxygen contents can give very different values."], "caution": "Some of these results are doubtful; see the notes after them.", "substrate": {"formula": "Ca4Sb2O", "space_group": "I4/mmm", "lattice_lengths_A": [4.679, 4.679, 16.253], "face": "(001)", "cells_in_the_ending": 1, "outer_planes_before_relaxing": "Ca, Sb at 0.4 Å, Ca₂O at 2.7 Å", "on_the_relaxed_bare_face": "each element's outermost atom lies at a depth of 0.0 Å for Ca, 0.2 Å for Sb and 2.5 Å for O", "hse06_gap_eV": 1.36, "r2scan_rvv10_gap_without_spin_orbit_coupling_eV": 1.24, "spin_orbit_coupling_included": true, "bare_ionisation_energy_eV": 4.03, "bare_electron_affinity_eV": 2.66}, "film": {"formula": "BaTiO3", "space_group": "Amm2", "lattice_lengths_A": [3.972, 5.668, 5.683], "face": "(100)", "cells_in_the_ending": 1, "outer_planes_before_relaxing": "TiO₂, BaO at 2.0 Å", "on_the_relaxed_bare_face": "each element's outermost atom lies at a depth of 0.0 Å for O, 0.1 Å for Ti and 1.8 Å for Ba", "note": "The lattice lengths are the unstrained crystal's, and the bare levels the strained film's.", "hse06_gap_eV": 3.52, "r2scan_rvv10_gap_without_spin_orbit_coupling_eV": 2.44, "spin_orbit_coupling_included": true, "bare_ionisation_energy_eV": 7.3, "bare_electron_affinity_eV": 3.78}, "fit": "5 cells of BaTiO₃(100) on 4 of Ca₄Sb₂O(001), with [01-3] along [010], in 87.6 Å² and 209 atoms; the film is strained by +4.4% and +4.1% in the plane and −2.5% along its normal", "values": {"valence_offset_eV": -4.05, "conduction_offset_eV": -1.9, "work_of_separation_J_per_m2": 1.03, "shortest_distance_across_A": 2.31, "interface_dipole_eV": -0.78, "alignment": "a broken gap (type III), with the lower conduction edge in BaTiO₃ and the higher valence edge in Ca₄Sb₂O"}, "standard_errors": {"valence_offset_eV": 0.2, "conduction_offset_eV": 0.2, "interface_dipole_eV": 0.2}, "definitions": {"valence_offset_eV": "The film's valence edge less the substrate's.", "conduction_offset_eV": "The film's conduction edge less the substrate's.", "work_of_separation_J_per_m2": "The energy to part the interface into two relaxed slabs, with the film still strained.", "shortest_distance_across_A": "The shortest distance between an atom of the substrate and one of the film.", "interface_dipole_eV": "How far joining raises the film's levels against the substrate's, from where a common vacuum level puts them.", "standard_errors": "Rough allowances for tied endings, a field in a slab, charge in r²SCAN's bands or a semimetal's gap on the k-mesh. They aren't statistical, and leave out the method's own error."}, "search": ["the learned potential PET-MAD, with D3's dispersion, relaxed 32 placings of 2 pairs of endings, and has a work of separation of 1.16 J/m² for this one", "Ca₄Sb₂O ends, before relaxing and in one cell of its face, in Ca, Sb at 0.4 Å, Ca₂O at 2.7 Å", "BaTiO₃ ends, before relaxing and in one cell of its face, in TiO₂, BaO at 2.0 Å"], "other_endings": ["in the same DFT with BaTiO₃ ending in BaO, TiO₂ at 2.0 Å, which ranks 0.47 J/m² behind: valence offset −2.42 eV, conduction offset −0.27 eV, dipole −2.28 eV and work of separation 0.55 J/m², with a bare ionisation energy of 4.16 eV for BaTiO₃ and O–Ca nearest across (its joined cell's furthest atom, of Ca, moved 0.79 Å; less sure, for the start of a reaction or of mixing)"], "bonding": "shortest distance across 2.31 Å (O–Ca, the film's atom first); contacts within 1.17 times their covalent radii and 0.7 Å of both atoms' shortest: O–Ca 8.0 per nm² at 2.31–2.65 Å, Ti–Sb 3.4 per nm² at 2.80–3.47 Å, Ti–Ca 1.1 per nm² at 3.11 Å", "structure": {"cell_A": [[9.358, 0.0, 0.0], [0.0, 9.358, 0.0], [0.0, 0.0, 56.0]], "symbols": "Ca Sb Ca Ca O Sb Ca Ca Sb Ca Ca O Sb Ca Ca Sb Ca Ca O Sb Ca Ca Sb Ca Ca O Sb Ca Ca Sb Ca Ca O Sb Ca Ca Sb Ca Ca O Sb Ca Ca Sb Ca Ca O Sb Ca Ca Sb Ca Ca O Sb Ca Ca Sb Ca Ca O Sb Ca Ca Sb Ca Ca O Sb Ca Ca Sb Ca Ca O Sb Ca Ca Sb Ca Ca O Sb Ca Ba O Ti O O Ba O Ti O O Ba O Ti O O Ba O Ti O O Ba O Ti O O Ba O Ti O O Ba O Ti O O Ba O Ti O O Ba O Ti O O Ba O Ti O O Ba O Ti O O Ba O Ti O O Ba O Ti O O Ba O Ti O O Ba O Ti O O Ba O Ti O O Ba O Ti O O Ba O Ti O O Ba O Ti O O Ba O Ti O O Ba O Ti O O Ba O Ti O O Ba O Ti O O Ba O Ti O O Ba O Ti O O", "substrate_atoms": 84, "positions_from_the_learned_potential_A": [[0.0, 9.36, 7.32], [2.34, 2.34, 7.56], [2.34, 4.68, 9.85], [4.68, 2.34, 9.85], [4.68, 4.68, 9.79], [2.34, 2.34, 12.12], [4.68, 4.68, 12.54], [2.34, 2.34, 15.29], [4.68, 4.68, 15.71], [4.68, 2.34, 17.98], [2.34, 4.68, 17.98], [2.34, 2.34, 17.98], [4.68, 4.68, 20.24], [2.34, 2.34, 20.67], [0.0, 0.0, 23.42], [2.34, 2.34, 23.84], [2.39, 9.33, 26.07], [9.34, 2.36, 26.06], [0.03, 0.01, 26.11], [2.31, 2.33, 28.34], [4.49, 4.76, 29.2], [0.0, 4.68, 7.32], [2.34, 7.02, 7.56], [2.34, 9.35, 9.85], [4.68, 7.02, 9.85], [4.68, 9.36, 9.79], [2.34, 7.02, 12.12], [4.68, 9.36, 12.54], [2.34, 7.02, 15.29], [4.68, 9.36, 15.71], [4.68, 7.02, 17.98], [2.34, 9.36, 17.98], [2.34, 7.02, 17.98], [4.68, 9.36, 20.24], [2.34, 7.02, 20.67], [0.0, 4.68, 23.42], [2.34, 7.02, 23.84], [2.34, 4.71, 26.1], [0.01, 6.98, 26.13], [9.36, 4.66, 25.86], [2.45, 7.06, 28.43], [4.93, 9.34, 29.11], [4.68, 9.36, 7.32], [7.02, 2.34, 7.56], [7.02, 4.68, 9.85], [0.0, 2.34, 9.85], [9.36, 4.68, 9.79], [7.02, 2.34, 12.12], [9.36, 4.68, 12.54], [7.02, 2.34, 15.29], [9.36, 4.68, 15.71], [9.36, 2.34, 17.98], [7.02, 4.68, 17.98], [7.02, 2.34, 17.98], [9.36, 4.68, 20.24], [7.02, 2.34, 20.67], [4.68, 0.0, 23.42], [7.02, 2.34, 23.84], [7.01, 9.34, 26.08], [4.67, 2.35, 26.05], [4.69, 0.01, 25.84], [6.86, 2.36, 28.32], [8.95, 4.4, 29.24], [4.68, 4.68, 7.32], [7.02, 7.02, 7.56], [7.02, 9.35, 9.85], [0.0, 7.02, 9.85], [9.36, 9.36, 9.79], [7.02, 7.02, 12.12], [9.36, 9.36, 12.54], [7.02, 7.02, 15.29], [9.36, 9.36, 15.71], [9.36, 7.02, 17.98], [7.02, 9.36, 17.98], [7.02, 7.02, 17.98], [9.36, 9.36, 20.24], [7.02, 7.02, 20.67], [4.68, 4.68, 23.42], [7.02, 7.02, 23.84], [6.99, 4.7, 26.07], [4.69, 7.02, 26.09], [4.65, 4.68, 25.82], [7.05, 7.01, 28.28], [0.16, 9.34, 28.71], [9.1, 2.71, 48.59], [6.03, 3.73, 48.68], [6.34, 3.63, 46.83], [7.95, 4.57, 46.82], [7.06, 1.9, 46.82], [9.06, 2.72, 44.84], [6.05, 3.72, 44.85], [6.36, 3.63, 42.93], [7.93, 4.55, 42.93], [7.02, 1.92, 42.93], [9.06, 2.72, 41.0], [6.06, 3.72, 41.0], [6.36, 3.63, 39.06], [7.93, 4.55, 39.06], [7.02, 1.92, 39.06], [9.06, 2.72, 37.13], [6.06, 3.72, 37.13], [6.36, 3.58, 35.21], [7.9, 4.53, 35.15], [7.0, 1.88, 35.19], [9.13, 2.82, 32.97], [5.98, 3.63, 33.25], [6.31, 3.2, 31.39], [7.65, 4.35, 31.18], [6.97, 1.6, 31.62], [5.36, 0.84, 48.59], [2.29, 1.86, 48.68], [2.6, 1.75, 46.83], [4.21, 2.7, 46.82], [3.32, 0.03, 46.82], [5.32, 0.85, 44.84], [2.31, 1.85, 44.85], [2.61, 1.75, 42.93], [4.18, 2.68, 42.93], [3.27, 0.04, 42.93], [5.31, 0.85, 41.0], [2.32, 1.85, 41.0], [2.61, 1.75, 39.06], [4.18, 2.68, 39.06], [3.27, 0.04, 39.06], [5.31, 0.85, 37.13], [2.32, 1.85, 37.13], [2.51, 1.85, 35.29], [4.1, 2.72, 35.17], [3.17, 0.16, 35.13], [5.23, 0.78, 33.39], [2.32, 1.98, 32.83], [2.91, 1.83, 31.05], [4.36, 2.96, 31.03], [3.52, 0.16, 31.06], [1.62, 8.32, 48.59], [7.91, 9.34, 48.68], [8.21, 9.24, 46.83], [0.46, 0.83, 46.82], [8.93, 7.52, 46.82], [1.58, 8.33, 44.84], [7.93, 9.34, 44.85], [8.23, 9.24, 42.93], [0.44, 0.81, 42.93], [8.89, 7.53, 42.93], [1.57, 8.34, 41.0], [7.93, 9.34, 41.0], [8.23, 9.24, 39.06], [0.44, 0.81, 39.06], [8.89, 7.53, 39.06], [1.57, 8.34, 37.13], [7.93, 9.34, 37.13], [8.21, 9.22, 35.25], [0.4, 0.91, 35.14], [8.97, 7.56, 35.25], [1.48, 8.68, 33.21], [7.92, 9.14, 33.3], [7.86, 9.05, 31.47], [9.34, 0.54, 30.93], [8.79, 7.32, 31.38], [7.23, 6.45, 48.59], [4.16, 7.47, 48.68], [4.47, 7.37, 46.83], [6.08, 8.31, 46.82], [5.19, 5.65, 46.82], [7.19, 6.46, 44.84], [4.18, 7.47, 44.85], [4.48, 7.37, 42.93], [6.05, 8.29, 42.93], [5.15, 5.66, 42.93], [7.18, 6.47, 41.0], [4.19, 7.47, 41.0], [4.48, 7.37, 39.06], [6.05, 8.29, 39.06], [5.15, 5.66, 39.06], [7.18, 6.47, 37.13], [4.19, 7.47, 37.13], [4.49, 7.32, 35.25], [6.05, 8.29, 35.26], [5.15, 5.64, 35.17], [7.07, 6.26, 33.12], [4.3, 7.57, 33.31], [4.31, 7.41, 31.46], [5.94, 8.4, 31.22], [4.92, 5.77, 31.23], [3.49, 4.58, 48.59], [0.42, 5.6, 48.68], [0.73, 5.5, 46.83], [2.34, 6.44, 46.82], [1.44, 3.78, 46.82], [3.45, 4.59, 44.84], [0.44, 5.6, 44.85], [0.74, 5.5, 42.93], [2.31, 6.42, 42.93], [1.4, 3.79, 42.93], [3.44, 4.59, 41.0], [0.45, 5.59, 41.0], [0.74, 5.5, 39.06], [2.31, 6.42, 39.06], [1.4, 3.79, 39.06], [3.44, 4.59, 37.13], [0.45, 5.59, 37.13], [0.77, 5.53, 35.23], [2.34, 6.44, 35.18], [1.43, 3.77, 35.16], [3.43, 4.57, 33.18], [0.42, 5.61, 33.33], [0.82, 6.04, 31.55], [2.42, 6.81, 31.72], [1.08, 4.39, 30.96]], "relaxed_positions_A": [[0.0, 9.36, 7.32], [2.34, 2.34, 7.56], [2.34, 4.68, 9.85], [4.68, 2.34, 9.85], [4.68, 4.68, 9.79], [2.34, 2.34, 12.12], [4.68, 4.68, 12.54], [2.34, 2.34, 15.29], [4.68, 4.68, 15.71], [4.68, 2.34, 17.98], [2.34, 4.68, 17.98], [2.34, 2.34, 17.98], [4.68, 4.68, 20.24], [2.34, 2.34, 20.67], [0.0, 0.0, 23.42], [2.34, 2.34, 23.84], [2.39, 9.34, 26.06], [9.34, 2.37, 26.06], [0.03, 0.02, 26.17], [2.31, 2.33, 28.36], [4.53, 4.75, 29.13], [0.0, 4.68, 7.32], [2.34, 7.02, 7.56], [2.34, 9.35, 9.85], [4.68, 7.02, 9.85], [4.68, 9.36, 9.79], [2.34, 7.02, 12.12], [4.68, 9.36, 12.54], [2.34, 7.02, 15.29], [4.68, 9.36, 15.71], [4.68, 7.02, 17.98], [2.34, 9.36, 17.98], [2.34, 7.02, 17.98], [4.68, 9.36, 20.24], [2.34, 7.02, 20.67], [0.0, 4.68, 23.42], [2.34, 7.02, 23.84], [2.34, 4.7, 26.1], [0.0, 6.98, 26.11], [9.36, 4.67, 25.89], [2.44, 7.05, 28.49], [4.89, 9.36, 29.04], [4.68, 9.36, 7.32], [7.02, 2.34, 7.56], [7.02, 4.68, 9.85], [0.0, 2.34, 9.85], [9.36, 4.68, 9.79], [7.02, 2.34, 12.12], [9.36, 4.68, 12.54], [7.02, 2.34, 15.29], [9.36, 4.68, 15.71], [9.36, 2.34, 17.98], [7.02, 4.68, 17.98], [7.02, 2.34, 17.98], [9.36, 4.68, 20.24], [7.02, 2.34, 20.67], [4.68, 0.0, 23.42], [7.02, 2.34, 23.84], [7.01, 9.34, 26.08], [4.67, 2.35, 26.04], [4.69, 0.01, 25.91], [6.85, 2.37, 28.34], [8.99, 4.38, 29.2], [4.68, 4.68, 7.32], [7.02, 7.02, 7.56], [7.02, 9.35, 9.85], [0.0, 7.02, 9.85], [9.36, 9.36, 9.79], [7.02, 7.02, 12.12], [9.36, 9.36, 12.54], [7.02, 7.02, 15.29], [9.36, 9.36, 15.71], [9.36, 7.02, 17.98], [7.02, 9.36, 17.98], [7.02, 7.02, 17.98], [9.36, 9.36, 20.24], [7.02, 7.02, 20.67], [4.68, 4.68, 23.42], [7.02, 7.02, 23.84], [7.0, 4.71, 26.07], [4.7, 7.02, 26.09], [4.66, 4.69, 25.88], [7.08, 7.04, 28.31], [0.14, 9.35, 28.67], [9.08, 2.71, 48.55], [6.01, 3.73, 48.63], [6.32, 3.62, 46.79], [7.93, 4.57, 46.77], [7.04, 1.9, 46.77], [9.04, 2.71, 44.8], [6.03, 3.72, 44.81], [6.34, 3.62, 42.89], [7.91, 4.55, 42.89], [7.0, 1.91, 42.89], [9.03, 2.72, 40.95], [6.04, 3.72, 40.96], [6.34, 3.62, 39.02], [7.91, 4.55, 39.02], [7.0, 1.91, 39.02], [9.03, 2.72, 37.08], [6.04, 3.72, 37.08], [6.35, 3.58, 35.13], [7.9, 4.53, 35.13], [6.99, 1.87, 35.15], [9.13, 2.81, 32.96], [5.98, 3.65, 33.22], [6.33, 3.19, 31.32], [7.69, 4.33, 31.16], [7.0, 1.6, 31.62], [5.34, 0.84, 48.55], [2.27, 1.85, 48.63], [2.58, 1.75, 46.79], [4.19, 2.7, 46.77], [3.3, 0.03, 46.77], [5.3, 0.84, 44.8], [2.29, 1.85, 44.81], [2.59, 1.75, 42.89], [4.16, 2.68, 42.89], [3.25, 0.04, 42.89], [5.29, 0.85, 40.95], [2.3, 1.85, 40.96], [2.59, 1.75, 39.02], [4.16, 2.68, 39.02], [3.25, 0.04, 39.02], [5.29, 0.85, 37.08], [2.3, 1.85, 37.08], [2.52, 1.86, 35.2], [4.1, 2.72, 35.14], [3.16, 0.15, 35.1], [5.23, 0.77, 33.33], [2.32, 1.98, 32.88], [2.88, 1.86, 31.06], [4.35, 2.94, 31.05], [3.48, 0.18, 31.05], [1.6, 8.32, 48.55], [7.89, 9.34, 48.63], [8.19, 9.24, 46.79], [0.44, 0.82, 46.77], [8.91, 7.52, 46.77], [1.56, 8.33, 44.8], [7.91, 9.34, 44.81], [8.21, 9.24, 42.89], [0.42, 0.8, 42.89], [8.87, 7.53, 42.89], [1.55, 8.33, 40.95], [7.91, 9.33, 40.96], [8.21, 9.24, 39.02], [0.42, 0.8, 39.02], [8.87, 7.53, 39.02], [1.55, 8.33, 37.08], [7.91, 9.33, 37.08], [8.2, 9.2, 35.18], [0.37, 0.89, 35.1], [8.95, 7.54, 35.22], [1.48, 8.68, 33.16], [7.89, 9.11, 33.26], [7.88, 9.03, 31.41], [9.35, 0.54, 30.92], [8.81, 7.33, 31.39], [7.21, 6.45, 48.55], [4.14, 7.47, 48.63], [4.45, 7.37, 46.79], [6.06, 8.31, 46.77], [5.17, 5.64, 46.77], [7.17, 6.46, 44.8], [4.16, 7.46, 44.81], [4.46, 7.37, 42.89], [6.03, 8.29, 42.89], [5.13, 5.66, 42.89], [7.16, 6.46, 40.95], [4.17, 7.46, 40.96], [4.46, 7.37, 39.02], [6.03, 8.29, 39.02], [5.13, 5.66, 39.02], [7.16, 6.46, 37.08], [4.17, 7.46, 37.08], [4.49, 7.32, 35.18], [6.04, 8.3, 35.24], [5.15, 5.64, 35.14], [7.06, 6.25, 33.05], [4.29, 7.57, 33.28], [4.3, 7.41, 31.39], [5.9, 8.41, 31.18], [4.91, 5.77, 31.17], [3.47, 4.58, 48.55], [0.4, 5.6, 48.63], [0.71, 5.49, 46.79], [2.32, 6.44, 46.77], [1.42, 3.77, 46.77], [3.43, 4.59, 44.8], [0.42, 5.59, 44.81], [0.72, 5.49, 42.89], [2.29, 6.42, 42.89], [1.38, 3.78, 42.89], [3.42, 4.59, 40.95], [0.43, 5.59, 40.96], [0.72, 5.49, 39.02], [2.29, 6.42, 39.02], [1.38, 3.78, 39.02], [3.42, 4.59, 37.08], [0.43, 5.59, 37.08], [0.75, 5.52, 35.17], [2.32, 6.43, 35.14], [1.42, 3.76, 35.14], [3.43, 4.59, 33.14], [0.39, 5.58, 33.3], [0.83, 6.0, 31.51], [2.41, 6.76, 31.76], [1.12, 4.32, 30.99]], "largest_force_eV_per_A": 0.018}, "notes_on_the_results": {"warnings": ["The slab of Ca₄Sb₂O carries a field, by which its levels are put 0.15 eV higher at the interface than in its middle. The values are less sure for that.", "The slab of BaTiO₃ carries a field, by which its levels are put 0.26 eV lower at the interface than in its middle. The values are less sure for that.", "In the slab of BaTiO₃, the elements' potentials have shifted from the bulk's by amounts that differ by 0.75 eV, and their mean places its edges.", "In r²SCAN's narrower gaps the two crystals' bands overlap, so charge that passes between them may make the offsets too small."]}, "run_times": ["structure search with the learned potential PET-MAD and D3 (209 atoms): 409 s on 16 vCPUs (AMD EPYC).", "r²SCAN+rVV10 potentials and edges of a bulk crystal in our DFT code, 2 runs (5 to 7 atoms): 9 to 17 s each on 16 vCPUs (AMD EPYC, Intel Xeon).", "HSE06 band edges of a bulk crystal in our DFT code, 2 runs (5 to 7 atoms): 9 to 19 s each on 16 vCPUs (AMD EPYC, Intel Xeon).", "r²SCAN+rVV10 relaxation of a slab in our DFT code (209 atoms): 7,731 s on 16 vCPUs (Intel Xeon).", "r²SCAN+rVV10 single point of a slab in our DFT code (209 atoms): 2,407 s on 16 vCPUs (Intel Xeon).", "r²SCAN+rVV10 relaxation of a slab in our DFT code, 4 runs (84 to 209 atoms): 27 to 488 s each on 16 vCPUs (AMD EPYC, Intel Xeon).", "r²SCAN+rVV10 single point of a slab in our DFT code, 4 runs (84 to 209 atoms): 29 to 271 s each on 16 vCPUs (Intel Xeon)."]}